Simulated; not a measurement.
{"reaction": "MoF6 + AlH3 → MoHF5 + AlH2F", "what": "Exchange of ligands in the gas: F on Mo changes places with H on the Al of AlH3.", "about": "One reaction of two uncharged molecules in the gas. The first is a precursor for atomic layer or chemical vapour deposition, a fragment of one or the product of its earlier exchanges, and the other a co-reactant, etchant, by-product or radical that it may meet. Such reactions run where doses overlap, and are only analogues of those on a surface. The reaction was listed by rule, so the same pair may react faster in another way, and its molecules may never have been made. Each is taken as a monomer, though some, such as BH3 and many of Al's, dimerise. Formulas show which atoms are joined, and no multiple bonds.", "method": {"program": "PySCF 2.15.1, in Gaussian basis sets with density fitting. Elements beyond Kr have scalar-relativistic core potentials, and lighter ones no relativity.", "search": "The learned potential OrbMol-v2 searched each molecule's shapes, conformers and spins. It sought the path from random guesses with the bonds half made, and by drawing the free molecules together, and followed each saddle down on both sides. Isomers of one complex are taken to interconvert freely.", "structures": "The lowest few forms of each molecule and the lowest path's saddles were relaxed in ωB97X-D3(BJ), in def2-TZVP with def2-SVP on C and H. So were that path's intermediates, and the reactants' complex and the deepest one where the potential binds them by over 34 kJ/mol, in one whole spin. That functional also gave the harmonic vibrations (by finite differences), the dipoles, the Mayer bond orders and the Hirshfeld charges, whose free atoms are spherical, spin-restricted Hartree–Fock ones.", "energies": "Single points on those structures in def2-TZVPD, with no counterpoise correction. ωB97M-V is the main method, and each molecule has the spin that is lowest in it. Open shells are unrestricted, and so is a singlet saddle, pair's complex or molecule with a partly filled d shell, where ωB97X-D3(BJ) finds that lower. Those states were tested for stability only in that functional, from which the others start. The d⁰ molecules of Cr, Ru and Os were tested too, unless a doubt says otherwise, but are taken as open shells only where all four functionals prefer that by 8 kJ/mol or more, since exact exchange favours it. Other singlet molecules are restricted and untested. r²SCAN has no exact exchange, and usually puts barriers too low. Spin–orbit coupling is left out, but for the levels of free O, OH and halogen atoms, which are from separate first-order PBE0 runs in our DFT code.", "CCSD(T)": "On restricted Hartree–Fock orbitals with a frozen core, in def2-TZVPP, plus MP2's change on going to def2-QZVPP. It isn't extrapolated to a complete basis. Transition metals' outer s and p shells, and the d shells of Ga to Br and In to I, are correlated in these valence bases with no counterpoise correction, which overbinds their saddles and complexes (by up to 26 kJ/mol, or 39%, in a few tests in MP2).", "thermal_terms": "Ideal gases at 1 bar, of rigid rotors with unscaled harmonic vibrations, each in one conformer. The entropy of modes under about 100 cm⁻¹ is damped by Grimme's formula. All the methods share these terms.", "rates": "Transition-state theory from the free reactants over each saddle, with Eckart's tunnelling. That is in series with their meeting, as hard spheres 5 Å across, and with the products' parting, by detailed balance with such a meeting (or for a single product, with its falling apart at kT/h). They're forward rates, in the limit of high pressure, with any complex in a steady state. An error of 10 kJ/mol changes one eightfold at 300 °C. The shared entropies' error can be tenfold too, and isn't in the spread."}, "known_errors": ["Against measurements on small molecules, ωB97M-V missed three of our five marks. Its reaction enthalpies are off by 7 kJ/mol on average (8%) in 27 cases with no transition metal, which passed, and by 20 (24%) in 14 with one, which missed. Its 16 rates of abstraction are off threefold on average, which passed. Its 12 other rates are off twentyfold, and their changes between like cases by 106%, which missed. The worst are its only two of transition metals: Ti(NMe2)4 with NH3 is ten million times too slow, for no known reason, and Fe(CO)4 with H2, which changes spin, 20,000 times too fast. Its 20 activation energies are off by 7 kJ/mol (42%), which missed. In that order CCSD(T), which lacks that Ti case, is off by 6%, 16%, elevenfold, eightfold and 21%. Four more cases have no calculated rate. Nearly all the rates are of silanes and germanes, and none is of Mo, W, Ru, Rh or Ir, nor of an exchange between centres, a silylation, an addition to an oxo or a transfer of O.", "In 47 random cases with a rate, most of them small, a separate search from other random starts gave one over ten times higher in 1 (2%), by 300,000 times, and over ten times lower in 2.", "DFT refines only the potential's lowest saddle for a stage, unless that fails. "], "molecules": {"MoF6": {"spin": "singlet", "reacting_bonds": ["Mo–F 1.82 Å, order 0.97"], "charges_e": ["Mo +1.15"], "dipole_D": 0.0, "symmetry_number": 24}, "AlH3": {"spin": "singlet", "reacting_bonds": ["Al–H 1.59 Å, order 0.95"], "charges_e": ["Al +0.49"], "dipole_D": 0.0, "symmetry_number": 6}, "MoHF5": {"spin": "singlet", "reacting_bonds": ["Mo–H 1.65 Å, order 0.92"], "charges_e": ["Mo +1.06"], "dipole_D": 0.94, "symmetry_number": 1}, "AlH2F": {"spin": "singlet", "reacting_bonds": ["Al–F 1.66 Å, order 1.08"], "charges_e": ["Al +0.61"], "dipole_D": 1.37, "symmetry_number": 2}}, "reaction_enthalpy_at_298_K_kJ_mol": {"ωB97M-V": -76.1, "PW6B95-D3(BJ)": -73.8, "PBE0-D3(BJ)": -68.1, "r²SCAN-D4": -49.3, "CCSD(T)": -81.4, "range": "32.1 kJ/mol, 46% of their mean size", "signs": "agree"}, "of_which_zero_point_kJ_mol": 8.5, "reaction_entropy_at_298_K_J_mol_K": 36.1, "ωB97M-V_reaction_free_energy_at_1_bar_kJ_mol": {"100 °C": -89.5, "200 °C": -93.0, "300 °C": -96.3, "400 °C": -99.6}, "paths": [{"whole_spin": "singlet", "tries": 192, "path": "The lowest found. A lower one may exist.", "stages": [{"saddle_between": "the reactants' complex and an intermediate with both the old and the new bonds, by descents in DFT", "imaginary_mode_cm-1": "178i", "enthalpy_over_the_free_reactants_at_298_K_kJ_mol": {"ωB97M-V": -3.9, "PW6B95-D3(BJ)": -9.8, "PBE0-D3(BJ)": -6.1, "r²SCAN-D4": -13.7, "CCSD(T)": -5.8, "range": "9.8 kJ/mol, of values near zero", "signs": "agree"}, "of_which_zero_point_kJ_mol": 8.1, "entropy_at_298_K_J_mol_K": -123.1, "parting": ["Mo–F 1.92 Å, order 0.60", "Al–H 1.60 Å, order 0.86"], "forming": ["Mo–H 3.01 Å, order 0.11", "Al–F 2.02 Å, order 0.26"], "charge_on_the_first_reactants_atoms_e": 0.21, "structure_Å": "Mo 0.00 0.00 0.00; F 1.58 0.78 0.41; F 1.14 -1.20 -0.75; F -0.70 1.46 0.79; F -1.32 -1.24 -0.65; F -0.34 0.81 -1.57; F -0.23 -0.90 1.54; Al -3.25 -1.17 -0.06; H -2.93 0.21 0.70; H -3.32 -2.48 0.82; H -3.96 -1.07 -1.48"}, {"saddle_between": "an intermediate with both the old and the new bonds and the products' complex, by descents in DFT", "imaginary_mode_cm-1": "165i", "enthalpy_over_the_free_reactants_at_298_K_kJ_mol": {"ωB97M-V": -99.2, "PW6B95-D3(BJ)": -104.5, "PBE0-D3(BJ)": -91.9, "r²SCAN-D4": -89.1, "CCSD(T)": -102.8, "range": "15.4 kJ/mol, 16% of their mean size", "signs": "agree"}, "of_which_zero_point_kJ_mol": 14.5, "entropy_at_298_K_J_mol_K": -137.9, "parting": ["Mo–F 2.26 Å, order 0.29", "Al–H 2.05 Å, order 0.13"], "forming": ["Mo–H 1.70 Å, order 0.80", "Al–F 1.73 Å, order 0.76"], "other_bonds_between_the_two": ["Mo–Al 3.09 Å, order 0.14"], "charge_on_the_first_reactants_atoms_e": -0.18, "structure_Å": "Mo 0.00 0.00 0.00; F -1.38 -0.47 -1.72; F -0.20 -1.85 -0.01; F 0.98 0.07 -1.54; F -0.61 1.64 -0.50; F -0.25 0.71 1.69; F 1.60 -0.36 0.79; Al -2.59 -1.41 -0.92; H -3.81 -0.57 -0.40; H -2.55 -2.96 -1.17; H -1.61 -0.27 0.47"}], "lowest_complexes_found": [{"what": "an intermediate with both the old and the new bonds", "enthalpy_over_the_free_reactants_at_298_K_kJ_mol": {"ωB97M-V": -105.5, "PW6B95-D3(BJ)": -112.2, "PBE0-D3(BJ)": -102.8, "r²SCAN-D4": -104.7, "range": "9.4 kJ/mol, 9% of their mean size", "signs": "agree"}, "entropy_at_298_K_J_mol_K": -131.8, "parting": ["Mo–F 2.20 Å, order 0.33", "Al–H 1.83 Å, order 0.24"], "forming": ["Mo–H 1.75 Å, order 0.69", "Al–F 1.75 Å, order 0.70"], "other_bonds_between_the_two": ["Mo–Al 3.03 Å, order 0.20"], "charge_on_the_first_reactants_atoms_e": -0.11}, {"what": "the reactants' complex", "enthalpy_over_the_free_reactants_at_298_K_kJ_mol": {"ωB97M-V": -19.8, "PW6B95-D3(BJ)": -24.8, "PBE0-D3(BJ)": -22.3, "r²SCAN-D4": -30.0, "range": "10.2 kJ/mol, 42% of their mean size", "signs": "agree"}, "entropy_at_298_K_J_mol_K": -97.7, "parting": ["Mo–F 1.88 Å, order 0.68", "Al–H 1.59 Å, order 0.95"], "forming": ["Mo–H 3.72 Å, order 0.00", "Al–F 2.11 Å, order 0.20"], "charge_on_the_first_reactants_atoms_e": 0.22}]}], "rates": {"°C": [100, 200, 300, 400], "log10_rate_constant_cm3_per_molecule_and_s": {"ωB97M-V": [-12.4, -12.3, -12.3, -12.3], "PW6B95-D3(BJ)": [-11.5, -11.7, -11.8, -11.8], "PBE0-D3(BJ)": [-12.0, -12.1, -12.1, -12.1], "r²SCAN-D4": [-11.0, -11.3, -11.4, -11.5], "CCSD(T)": [-12.1, -12.1, -12.1, -12.1], "range": [1.4, 1.0, 0.9, 0.8]}, "ωB97M-V_log10_chance_per_collision": [-3.0, -3.0, -3.0, -3.0], "ωB97M-V_limited_at_300_°C_by": "a saddle", "ωB97M-V_tunnelling_factor_at_the_highest_saddle": [1.0, 1.0, 1.0, 1.0]}, "doubts": ["Some of these results are doubtful; see the notes after them."], "notes_on_the_results": {"doubts": ["Its highest saddle lies below the free reactants in electronic energy, where transition-state theory overstates the rate. No barrier was sought on the way into the complex before it."]}, "run_times": ["search over shapes, conformers and spins, with the learned potential OrbMol-v2, 4 runs (4 to 7 atoms): 10 to 35 s each on 4 vCPUs (AMD EPYC, Intel Xeon).", "ωB97X-D3(BJ) relaxations and vibrations, and single points in four functionals, in PySCF, 2 runs (7 atoms): 222 to 287 s each on 8 vCPUs (AMD EPYC, Intel Xeon).", "ωB97X-D3(BJ) relaxations and vibrations, and single points in four functionals, in PySCF, 2 runs (4 atoms): 15 to 22 s each on 4 vCPUs (AMD EPYC).", "search for a reaction's path, with the learned potential OrbMol-v2, 2 runs (11 atoms): 258 to 476 s each on 16 vCPUs (AMD EPYC).", "ωB97X-D3(BJ) saddle search and vibrations, and single points in four functionals, in PySCF, 2 runs (11 atoms): 2,035 to 2,923 s each on 8 vCPUs (AMD EPYC).", "ωB97X-D3(BJ) relaxation of a complex, in PySCF (11 atoms): 604 s on 8 vCPUs (AMD EPYC).", "ωB97X-D3(BJ) relaxation of a complex, its vibrations, and single points in four functionals, in PySCF, 2 runs (11 atoms): 994 to 1,037 s each on 8 vCPUs (AMD EPYC).", "CCSD(T) in a triple-zeta basis, and MP2 in that and a quadruple-zeta one, in PySCF, 3 runs (7 to 11 atoms): 585 to 3,382 s each on 16 vCPUs (AMD EPYC).", "CCSD(T) in a triple-zeta basis, and MP2 in that and a quadruple-zeta one, in PySCF, 2 runs (4 atoms): 7 to 49 s each on 4 vCPUs (AMD EPYC).", "CCSD(T) in a triple-zeta basis, and MP2 in that and a quadruple-zeta one, in PySCF (7 atoms): 765 s on 8 vCPUs (AMD EPYC)."]}